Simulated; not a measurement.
{"property": "ideal shear strength", "host": "GaAs", "host_structure": "zinc-blende", "load": "shear on (1 1 1) along [1 1 -2]", "guest": "Y on 1 of 8 Ga sites", "cell": "Ga7YAs8", "series": ["The ideal strength of zinc-blende GaAs in shear on (1 1 1) along [1 1 -2], with a guest on 1 of 8 Ga sites", "The ideal strength of zinc-blende GaAs in shear on (1 1 1) along [1 1 -2], by its share of Y on Ga sites"], "definition": "The crystal's (1 1 1) planes, whose normal is z, are sheared evenly towards [1 1 -2], which is x, with its atoms and the other five stresses relaxed. The guests form an ordered, neutral superlattice, whether or not so much would dissolve. Its planes of guests can set the peak, so a random solution's strength may be quite different. The ideal strength is the first peak of the true stress against the engineering strain, along a path that keeps the cell's periodicity and the symmetry that the load leaves. It is an upper bound for a crystal with no defects, and real ones usually fail far below it. But where a guest's first peak comes at under 65% of the strain of the pure host's, its path is followed on, and a clearly higher peak is given in its place, unless the cell keeps a strain of over 5% along the load, or a change in energy of over 0.2 eV, once it's unloaded from there.", "method": "r²SCAN, PBEsol and RPBE each relaxed the crystal and followed its own path, in VASP 6.6.1 (a patched build), in a cell of 16 atoms with 216 k-points and Gaussian smearing of 0.1 eV. All values are from plane waves to 600 eV and the PAW datasets Ga_h, Y_sv and As_d. Stresses were corrected for the basis's Pulay stress. An optimiser of ours relaxed whatever the load's symmetry leaves free, until what was left should change the stress by about 1% or 0.02 GPa, though a point, even the peak, can be some 6% high where the crystal is about to give way. The highest point was then nudged, within that symmetry, and relaxed again more tightly. A fall of under 2% or 0.1 GPa isn't counted as a peak. The peak is the highest calculated point, so its strain can be off by half a step, and its stress can be about 2% low. HSE06 is a single point at r²SCAN's peak, on 8 k-points. Its stress is the slope of its energy along that path, with r²SCAN's change to the finer mesh added, so it only estimates its own peak. The runs had no spin, and at the highest stress a start from parallel moments found no lower state. With no load, the cell was also relaxed from a shake, which found nothing over 0.015 eV lower. It was then relaxed with each unlike bond of the guest pulled open by 1 Å, which found nothing over 0.01 eV lower. The pure host's path, on its own usual k-mesh, was tested near its highest stress, and further back if it was unstable there. The test took the phonons by finite displacements (Phonopy), at the 16 wavevectors of a supercell of 32 atoms with 64 k-points, and long waves in every direction from the elastic constants under that stress. It misses instabilities at other wavevectors, and any that has healed by that strain. Wavevectors are in the conventional cell's reciprocal vectors. Gaps are those on the k-mesh. There is no spin–orbit coupling, zero-point motion or temperature.", "known_errors": "Values of this sort haven't been checked against measurements. In a sample of cases, a finer k-mesh with less smearing moved most peaks by under 1%, but several metals' by up to 7%. Where a curve pauses, the mesh can also decide whether that pause counts as the first peak, and so change the value severalfold. Single points in a second code, our DFT code, on the same structures gave most peak stresses within 2%, and all over 1 GPa within 6%. Where PBEsol's peak was estimated in the same way as HSE06's, as a test, it missed that functional's own by 1% at the median, but by over 10% in a few cases. ", "doubts": ["Some of these results are doubtful; see the notes after them."], "peak_stress_GPa": {"r2SCAN": 2.24, "PBEsol": 1.82, "RPBE": 2.32, "HSE06": 2.57}, "agreement": "The methods span 0.75 GPa, or 34% of their mean size.", "strain_at_the_peak_percent": {"r2SCAN": 12.2, "PBEsol": 11.4, "RPBE": 14.9}, "how_the_path_ends": {"r2SCAN": "The stress passes through a smooth peak. Followed on, it climbs to 3.36 GPa at a strain of 31.5%. But that is another structure's peak, since the cell, once unloaded from there, is left with a strain of 15.1% along the load and 4% less volume, and lies 0.52 eV above its start.", "PBEsol": "The stress passes through a smooth peak. Followed on, it climbs to 3.09 GPa at a strain of 35.0%. But that is another structure's peak, since the cell, once unloaded from there, is left with a strain of 15.2% along the load and 5% less volume, and lies 0.24 eV above its start.", "RPBE": "The stress passes through a smooth peak. Followed on to a strain of 35.9%, it didn't climb clearly higher."}, "earlier_instability": "Whether a distortion that the path forbids sets in earlier wasn't tested. In r²SCAN, in the pure host, no tested phonon or long wave is clearly unstable at a strain of 28.0%, where the stress is 97% of its highest.", "pure_host_peak_stress_on_the_same_k_points_GPa": {"r2SCAN": 6.35, "PBEsol": 5.04, "RPBE": 5.3}, "change_from_the_pure_host_percent": {"r2SCAN": -64.7, "PBEsol": -63.9, "RPBE": -56.2}, "agreement_on_the_change": "The methods agree on the sign. They span 8.5 percentage points, or 14% of their mean size.", "unstrained_crystal": {"space_group": "F-43m (216)", "conventional_cell_to_which_the_indices_refer_as_a_mean_over_the_supercell": {"r2SCAN": {"a_ang": 5.791}, "PBEsol": {"a_ang": 5.775}, "RPBE": {"a_ang": 5.925}}, "volume_that_the_guest_adds_good_to_about_1_r2SCAN_ang3": 23.8, "structure_r2SCAN": {"cell_ang": [[-2.364, 4.095, 6.686], [-2.364, -4.095, 6.686], [4.728, 0.0, 6.686]], "atoms_ang": ["As 0.000 0.000 2.679", "Ga 2.354 0.000 3.350", "As 2.202 0.000 5.793", "Ga -1.177 -2.038 3.350", "As -1.101 -1.907 5.793", "Ga 1.177 -2.038 6.679", "As 1.182 -2.048 9.194", "Ga -1.177 2.038 3.350", "As -1.101 1.907 5.793", "Ga 1.177 2.038 6.679", "As 1.182 2.048 9.194", "Ga -2.354 0.000 6.679", "As -2.365 0.000 9.194", "Ga 0.000 0.000 10.030", "As 0.000 0.000 12.538", "Y 0.000 0.000 0.000"]}}, "path_r2SCAN": {"columns": ["strain_percent", "stress_GPa", "energy_meV_per_atom", "volume_change_percent", "strain_along_z_percent", "the_Ga–As_bond_that_stretches_most_ang", "gap_eV"], "rows": ["0.0 | 0.0 | 0.0 | 0.0 | 0.0 | 2.514 | 0.68", "1.4 | 0.36 | 0.4 | 0.0 | 0.0 | 2.52 | 0.64", "3.5 | 0.86 | 2.4 | 0.0 | 0.1 | 2.529 | 0.58", "7.0 | 1.58 | 9.0 | -0.2 | 0.2 | 2.543 | 0.49", "10.5 | 2.11 | 19.0 | -0.4 | 0.5 | 2.561 | 0.43", "12.2 | 2.24 | 24.8 | -0.7 | 0.7 | 2.572 | 0.44", "13.1 | 2.23 | 27.8 | -0.9 | 0.7 | 2.581 | 0.45", "14.0 | 2.15 | 30.7 | -1.2 | 0.8 | 2.591 | 0.46", "17.5 | 0.63 | 33.8 | -4.0 | 0.9 | 2.709 | 0.12"]}, "path_PBEsol_strain_percent_and_stress_GPa": "0.0 0.0; 1.4 0.32; 3.5 0.75; 7.0 1.37; 8.8 1.62; 10.5 1.79; 11.4 1.82; 12.2 1.79; 14.0 -0.27", "path_RPBE_strain_percent_and_stress_GPa": "0.0 0.0; 1.4 0.3; 3.5 0.75; 7.0 1.39; 10.5 1.94; 12.2 2.13; 14.0 2.29; 14.9 2.32; 15.8 2.31; 17.5 0.59", "at_the_highest_stress_r2SCAN": {"space_group": "Cm (8)", "stresses_xx_yy_zz_yz_xz_xy_GPa_tension_positive": [0.0, -0.01, 0.0, 0.0, 2.24, 0.0], "bonds_in_the_cell_with_their_lengths_unstrained_and_here_ang": ["3 Ga–As: 2.51 to 2.57", "2 Ga–As: 2.45 to 2.49", "3 Ga–As: 2.51 to 2.55", "2 Ga–As: 2.45 to 2.48", "1 Ga–As: 2.51 to 2.54", "2 Y–As: 2.68 to 2.70", "1 Ga–As: 2.51 to 2.52", "5 more sets", "6 Ga–As: 2.51 to 2.48", "1 Ga–As: 2.45 to 2.42", "1 Ga–As: 2.45 to 2.41"], "structure": {"cell_ang": [[-1.506, 4.109, 6.731], [-1.506, -4.109, 6.731], [5.469, 0.0, 6.731]], "atoms_ang": ["As 0.442 0.000 2.776", "Ga 2.799 0.000 3.313", "As 2.799 0.000 5.719", "Ga -0.708 -2.062 3.419", "As -0.429 -2.019 5.884", "Ga 1.929 -2.068 6.679", "As 2.374 -2.036 9.193", "Ga -0.708 2.062 3.419", "As -0.429 2.019 5.884", "Ga 1.929 2.068 6.679", "As 2.374 2.036 9.193", "Ga -1.485 0.000 6.716", "As -1.144 0.000 9.238", "Ga 1.254 0.000 10.074", "As 1.568 0.000 12.579", "Y -0.276 0.000 0.196"]}}, "gaps_there_on_HSE06's_mesh_eV": {"HSE06": 0.78, "r2SCAN": 0.42}, "notes_on_the_results": {"doubts": ["In r²SCAN, PBEsol and RPBE the pure host peaks at a very different strain, so the change may compare unlike ways of failing."]}, "run_times": ["r²SCAN relaxation of the crystal, in VASP, 2 runs (2 atoms): 92 to 220 s each on 16 vCPUs (AMD EPYC).", "r²SCAN relaxations of the crystal with its guest, in VASP (16 atoms): 1,980 s on 32 vCPUs (AMD EPYC).", "r²SCAN relaxation of the crystal, in VASP, 3 runs (16 atoms): 2,580 to 5,295 s each on 32 vCPUs (AMD EPYC, Intel Xeon).", "r²SCAN relaxations along the path, in VASP, 25 runs (16 atoms): 1,289 to 12,647 s each on 32 vCPUs (AMD EPYC, Intel Xeon).", "r²SCAN relaxations along the path, in VASP, 9 runs (2 atoms): 674 to 1,684 s each on 16 vCPUs (AMD EPYC).", "r²SCAN phonons and stiffness of the unstrained crystal, in VASP (32 atoms): 3,883 s on 32 vCPUs (AMD EPYC).", "r²SCAN phonons and stiffness of the strained crystal, in VASP (32 atoms): 16,834 s on 32 vCPUs (AMD EPYC).", "r²SCAN single point at the peak, and a trial of moments, in VASP (16 atoms): 2,527 s on 32 vCPUs (Intel Xeon).", "HSE06 single point at the peak, in VASP (16 atoms): 2,439 s on 32 vCPUs (AMD EPYC).", "r²SCAN single point at the peak, in VASP (16 atoms): 255 s on 32 vCPUs (AMD EPYC).", "PBEsol relaxation of the crystal, in VASP, 2 runs (16 atoms): 312 to 2,175 s each on 32 vCPUs (AMD EPYC).", "PBEsol relaxations along the path, in VASP, 18 runs (16 atoms): 544 to 2,873 s each on 32 vCPUs (AMD EPYC, Intel Xeon).", "PBEsol relaxation of the crystal, in VASP (2 atoms): 13 s on 16 vCPUs (AMD EPYC).", "PBEsol relaxations along the path, in VASP (2 atoms): 571 s on 16 vCPUs (AMD EPYC).", "RPBE relaxation of the crystal, in VASP (16 atoms): 216 s on 32 vCPUs (AMD EPYC).", "RPBE relaxations along the path, in VASP, 19 runs (16 atoms): 1,027 to 3,357 s each on 32 vCPUs (AMD EPYC, Intel Xeon).", "RPBE relaxation of the crystal, in VASP (2 atoms): 30 s on 16 vCPUs (AMD EPYC).", "RPBE relaxations along the path, in VASP (2 atoms): 781 s on 16 vCPUs (AMD EPYC)."]}